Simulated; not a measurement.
{"material": "Pbcn V₂C(010) on R-3m MgAl₂Se₄(0001)", "family": "metals on semiconductors and insulators", "design": {"substrate": "MgAl2Se4", "film": "V2C", "fit": 1}, "method": "One abrupt interface between two stoichiometric slabs in vacuum, at 0 K, with the film strained to the substrate. Indices are on the axes of each space group's standard setting. Each crystal was relaxed beforehand in r²SCAN+rVV10 in VASP. The learned potential PET-MAD ranked its faces and endings, and with D3 chose the arrangement, and but for magnetic metals and some other magnets set the film's thinning and inner displacements and each slab's far face, which DFT holds as they are. r²SCAN+rVV10 in our DFT code (PAW, 480 eV, dipole correction) relaxed up to 6 Å on each side of the interface, and the same atoms of each slab alone, for up to three pairs of endings. The values are those of the pair with the highest work of separation less the cost of its two cuts, which is the potential's less what the bare slabs gain in DFT. Band edges are those of the unstrained bulk crystals in HSE06, plus any spin–orbit shift from r²SCAN in VASP, lined up by the atoms' potentials in each slab's middle, and followed to the interface along any field there.", "check_against_measurements": {"summary": "The barriers were compared with published measurements on 249 pairs, whatever face was measured and with a pair's two barriers related by its measured gap, and were 0.45 eV off for electrons and 0.53 for holes (root mean square), with the largest misses on wide gaps. Their differences between two substrates under one metal beat predicting none, though for electrons only narrowly without the gaps of over 5 eV, but those between two metals on one substrate didn't: they were 0.44 eV off against 0.38, though 70% of those measured at 0.2 eV or more had the right sign. The works were compared with those of 62 pairs, mostly from liquid drops on ceramics or glass and then raised by 28% (the median by which the solid metals' calculated surface energies exceed their liquids' measured surface tensions), and were 0.76 J/m² too high on average, most of all on nitrides, SiC and diamond, and their differences were worse than predicting none (1.04 against 0.54 J/m²). The dipole is unchecked. Where two metals' barriers were calculated to differ by 0.65 eV or more, the measured difference was typically a third of that, so a ranking of metals is the calculation's, and may not hold in real contacts. The 25 electron barriers that were calculated at 0.6 eV or less, with 1.5 eV or more for holes, were 0.5 eV too low on average. About a fifth of the library was added after this comparison: most of its magnets, ordered alloys and semimetals, every crystal of over 24 atoms, and those with Pr, Nd or a noble gas. Eleven electron barriers with those metals, seven of them Cr's, were then 0.77 eV off, or 0.43 without Cr on BN, which was 2.2 eV too low. Three more were stopped unfinished.", "properties": {"electron barrier": {"bar": "missed, with an error in a change of substrate of 0.63 eV, against a bar of 0.40 and 1.31 for predicting no change", "least_change_taken_as_resolved": "0.65 eV"}, "hole barrier": {"bar": "missed, with an error in a change of substrate of 0.80 eV, against a bar of 0.40 and 1.71 for predicting no change", "least_change_taken_as_resolved": "0.8 eV"}}, "failed": {"a barrier's change between two metals on one substrate": "an error of 0.44 eV, against a bar of 0.40 and 0.38 for predicting no change", "work of separation": "an error in a change of 1.04 J/m², against a bar of 0.45 and 0.54 for predicting no change"}}, "known_limit": "Against measurements of liquid metals on crystals with a gap, this method's works of separation did worse than predicting no change. They are those of ideal, clean faces, and can be many times the measured ones, above all on diamond, SiC and nitrides. Our DFT code often warns that a k-mesh, which is shifted off Γ, lacks the crystal's symmetry. For 107 bulk crystals with that warning, the HSE06 gaps were within 0.1 eV of VASP's. Its effect on the slabs is untested.", "warnings": ["Nothing tests how far the two crystals would react in time, or whether this interface could be grown. Other faces, endings or oxygen contents can give very different values."], "caution": "Some of these results are doubtful; see the notes after them.", "substrate": {"formula": "MgAl2Se4", "space_group": "R-3m", "lattice_lengths_A": [3.874, 3.874, 38.571], "face": "(0001)", "cells_in_the_ending": 1, "outer_planes_before_relaxing": "Se, Al at 1.1 Å", "on_the_relaxed_bare_face": "each element's outermost atom lies at a depth of 0.0 Å for Se, 1.1 Å for Al and 4.8 Å for Mg", "hse06_gap_eV": 1.96, "r2scan_rvv10_gap_without_spin_orbit_coupling_eV": 1.75, "spin_orbit_coupling_included": true, "bare_ionisation_energy_eV": 5.38, "bare_electron_affinity_eV": 3.42}, "film": {"formula": "V2C", "space_group": "Pbcn", "lattice_lengths_A": [4.504, 5.737, 4.997], "face": "(010)", "cells_in_the_ending": 1, "outer_planes_before_relaxing": "V₂C, V₂C at 1.5 Å, V₂C at 2.9 Å", "on_the_relaxed_bare_face": "each element's outermost atom lies at a depth of 0.0 Å for C and 0.2 Å for V", "note": "The lattice lengths are the unstrained crystal's, and the bare levels the strained film's.", "bare_work_function_eV": 3.78}, "fit": "4 cells of V₂C(010) on 7 of MgAl₂Se₄(0001), with [201] along [41-50], in 91.0 Å² and 218 atoms; the film is strained by +2.6% and −1.5% in the plane and −0.2% along its normal", "values": {"electron_barrier_eV": -0.22, "hole_barrier_eV": 2.18, "work_of_separation_J_per_m2": 0.98, "shortest_distance_across_A": 1.95, "interface_dipole_eV": 0.58}, "standard_errors": {"electron_barrier_eV": 0.22, "hole_barrier_eV": 0.22, "interface_dipole_eV": 0.22}, "definitions": {"electron_barrier_eV": "The substrate's conduction edge less the Fermi level.", "hole_barrier_eV": "The Fermi level less the substrate's valence edge.", "work_of_separation_J_per_m2": "The energy to part the interface into two relaxed slabs, with the film still strained.", "shortest_distance_across_A": "The shortest distance between an atom of the substrate and one of the film.", "interface_dipole_eV": "How far joining raises the film's levels against the substrate's, from where a common vacuum level puts them.", "standard_errors": "Rough allowances for tied endings, a field in a slab, charge in r²SCAN's bands or a semimetal's gap on the k-mesh. They aren't statistical, and leave out the method's own error."}, "search": ["the learned potential PET-MAD, with D3's dispersion, relaxed 32 placings of 2 pairs of endings, and has a work of separation of 1.20 J/m² for this one", "MgAl₂Se₄ ends, before relaxing and in one cell of its face, in Se, Al at 1.1 Å", "V₂C ends, before relaxing and in one cell of its face, in V₂C, V₂C at 1.5 Å, V₂C at 2.9 Å"], "other_endings": ["in the same DFT with V₂C ending in V₂C, V₂C at 1.4 Å, V₂C at 2.9 Å, which ranks 0.09 J/m² behind: electron barrier 0.15 eV, hole barrier 1.81 eV, dipole +0.01 eV and work of separation 0.94 J/m², with a bare work function of 3.58 eV for V₂C and V–Se nearest across (its joined cell's furthest atom, of Al, moved 0.69 Å)"], "bonding": "shortest distance across 1.95 Å (C–Al, the film's atom first); contacts within 1.17 times their covalent radii and 0.7 Å of both atoms' shortest: C–Al 1.1 per nm² at 1.95 Å, V–Se 8.8 per nm² at 2.48–2.69 Å, V–Al 1.1 per nm² at 2.52 Å", "structure": {"cell_A": [[-1.937, 10.065, 0.0], [-7.748, -6.71, 0.0], [0.0, 0.0, 51.2]], "symbols": "Se Al Se Mg Se Al Se Se Al Se Mg Se Al Se Se Al Se Mg Se Al Se Se Al Se Mg Se Al Se Se Al Se Mg Se Al Se Se Al Se Mg Se Al Se Se Al Se Mg Se Al Se Se Al Se Mg Se Al Se Se Al Se Mg Se Al Se Se Al Se Mg Se Al Se Se Al Se Mg Se Al Se Se Al Se Mg Se Al Se Se Al Se Mg Se Al Se Se Al Se Mg Se Al Se V V C C V V V V C C V V V V C C V V V V C C V V V V C C V V V V C C V V V V C C V V V V C C V V V V C C V V V V C C V V V V C C V V V V C C V V V V C C V V V V C C V V V V C C V V V V C C V V V V C C V V V V C C V V V V C C V V V V C C V V", "substrate_atoms": 98, "positions_from_the_learned_potential_A": [[-3.87, -2.25, 6.79], [-5.81, -1.13, 7.85], [-5.81, -1.12, 10.14], [-3.87, -2.24, 11.57], [-3.87, -0.0, 13.0], [-5.81, -3.36, 15.29], [-3.87, -2.24, 16.34], [-3.87, -0.0, 19.66], [-3.87, -2.24, 20.71], [-3.87, -2.24, 22.99], [-5.81, -3.36, 24.43], [-5.88, -1.14, 25.91], [-5.55, -1.39, 28.18], [-6.07, -3.62, 29.17], [-5.81, 1.1, 6.79], [-7.75, 2.22, 7.85], [-7.75, 2.24, 10.14], [-5.81, 1.12, 11.57], [-5.81, 3.36, 13.0], [-7.75, 0.0, 15.29], [-5.81, 1.12, 16.34], [-5.81, 3.36, 19.66], [-5.81, 1.12, 20.71], [-5.81, 1.12, 22.99], [-7.75, -0.0, 24.43], [-7.71, 2.25, 25.84], [-7.93, 1.63, 28.06], [-6.81, 0.09, 29.61], [-1.93, 1.1, 6.79], [-3.87, 2.22, 7.85], [-3.87, 2.24, 10.14], [-1.94, 1.12, 11.57], [-1.94, 3.36, 13.0], [-3.87, 0.0, 15.29], [-1.94, 1.12, 16.34], [-1.94, 3.36, 19.66], [-1.94, 1.12, 20.71], [-1.94, 1.12, 22.99], [-3.87, -0.0, 24.43], [-3.83, 2.27, 25.98], [-3.88, 1.91, 28.3], [-3.52, -0.45, 29.07], [-3.87, 4.46, 6.79], [-5.81, 5.58, 7.85], [-5.81, 5.59, 10.14], [-3.87, 4.47, 11.57], [-3.87, 6.71, 13.0], [-5.81, 3.36, 15.29], [-3.87, 4.47, 16.34], [-3.87, 6.71, 19.66], [-3.87, 4.47, 20.71], [-3.87, 4.47, 22.99], [-5.81, 3.36, 24.43], [-5.76, 5.59, 25.92], [-6.03, 5.32, 28.19], [-5.89, 3.14, 29.17], [-7.74, 4.46, 6.79], [-7.75, -4.49, 7.85], [-7.75, -4.47, 10.14], [-7.75, 4.47, 11.57], [-5.81, -3.36, 13.0], [-0.0, 0.0, 15.29], [-7.75, 4.47, 16.34], [-5.81, -3.36, 19.66], [-7.75, 4.47, 20.71], [-7.75, 4.47, 22.99], [0.0, 0.0, 24.43], [-7.78, -4.43, 25.82], [-7.88, -4.74, 28.07], [-1.95, 9.77, 29.07], [-7.74, -2.25, 6.79], [-1.93, 5.58, 7.85], [-1.94, 5.59, 10.14], [-7.75, -2.24, 11.57], [-7.75, -0.0, 13.0], [-1.94, 3.36, 15.29], [-7.75, -2.24, 16.34], [-7.75, -0.0, 19.66], [-7.75, -2.24, 20.71], [-7.75, -2.24, 22.99], [-1.94, 3.36, 24.43], [-1.76, 6.45, 27.43], [-1.96, 5.45, 29.59], [-1.93, 2.98, 29.32], [-1.93, 7.81, 6.79], [-1.93, -1.13, 7.85], [-1.94, -1.12, 10.14], [-1.94, 7.83, 11.57], [-0.0, -0.0, 13.0], [-3.87, 6.71, 15.29], [-1.94, 7.83, 16.34], [-0.0, -0.0, 19.66], [-1.94, 7.83, 20.71], [-1.94, 7.83, 22.99], [-3.87, 6.71, 24.43], [-1.94, -1.17, 25.77], [-3.53, 8.27, 27.95], [-4.46, 6.56, 29.51], [-3.88, 3.22, 44.23], [-3.03, 0.19, 44.22], [-1.76, -1.23, 44.41], [-3.46, 1.7, 42.99], [-1.51, 2.22, 42.94], [-0.56, -0.48, 42.94], [-2.97, 0.34, 41.55], [-3.94, 3.06, 41.55], [-1.04, 0.86, 41.5], [-4.18, -0.4, 40.1], [-0.54, -0.46, 40.05], [-1.54, 2.18, 40.05], [-3.96, 3.02, 38.71], [-2.95, 0.38, 38.71], [-1.76, -1.23, 38.68], [-3.46, 1.7, 37.25], [-1.51, 2.22, 37.2], [-2.51, 9.57, 37.2], [-2.98, 0.33, 35.87], [-3.94, 3.06, 35.87], [-1.04, 0.85, 35.8], [-4.17, -0.41, 34.44], [-0.56, -0.47, 34.34], [-1.52, 2.19, 34.37], [-3.94, 3.02, 33.02], [-3.0, 0.35, 32.99], [-1.75, -1.23, 32.84], [-3.52, 1.69, 31.61], [-1.6, 2.03, 31.66], [-0.47, -0.27, 31.6], [-2.43, 7.41, 44.23], [-1.58, 4.38, 44.22], [-8.06, -3.75, 44.41], [-2.0, 5.9, 42.99], [-7.8, -0.3, 42.94], [-6.86, -3.0, 42.94], [-1.52, 4.54, 41.55], [-2.49, 7.25, 41.55], [-7.33, -1.65, 41.5], [-2.73, 3.8, 40.1], [-6.83, -2.98, 40.05], [-7.83, -0.33, 40.05], [-2.51, 7.21, 38.71], [-1.5, 4.57, 38.71], [-8.06, -3.75, 38.68], [-2.01, 5.89, 37.25], [-7.8, -0.3, 37.2], [-6.86, -3.01, 37.2], [-1.53, 4.53, 35.87], [-2.48, 7.25, 35.85], [-7.33, -1.65, 35.81], [-2.74, 3.78, 34.44], [-6.86, -2.97, 34.35], [-7.82, -0.31, 34.38], [-2.47, 7.24, 32.94], [-1.56, 4.53, 33.01], [-8.07, -3.75, 32.89], [-1.98, 5.84, 31.47], [-7.81, -0.58, 31.72], [-6.79, -2.89, 31.6], [-5.33, -0.98, 44.23], [-6.42, 6.06, 44.22], [-5.15, 4.64, 44.41], [-4.91, -2.49, 42.99], [-2.96, -1.98, 42.94], [-3.95, 5.39, 42.94], [-6.36, 6.22, 41.55], [-5.39, -1.13, 41.55], [-4.43, 6.74, 41.5], [-5.64, -4.59, 40.1], [-3.93, 5.41, 40.05], [-2.99, -2.01, 40.05], [-5.42, -1.17, 38.71], [-4.41, -3.81, 38.71], [-5.15, 4.64, 38.68], [-4.91, -2.49, 37.25], [-2.96, -1.98, 37.2], [-3.96, 5.38, 37.2], [-6.37, 6.21, 35.87], [-5.38, -1.13, 35.87], [-4.43, 6.73, 35.8], [-5.64, -4.58, 34.43], [-3.95, 5.38, 34.38], [-2.95, -2.03, 34.32], [-5.36, -1.15, 33.03], [-4.45, -3.82, 33.01], [-5.18, 4.62, 32.93], [-4.92, -2.47, 31.62], [-3.07, -2.05, 31.53], [-3.92, 5.59, 31.76], [-6.79, -5.17, 44.23], [-7.88, 1.86, 44.22], [-6.6, 0.45, 44.41], [-8.3, 3.38, 42.99], [-6.35, 3.89, 42.94], [-5.41, 1.19, 42.94], [-7.82, 2.02, 41.55], [-6.85, -5.33, 41.55], [-5.88, 2.54, 41.5], [-9.03, 1.28, 40.1], [-5.38, 1.22, 40.05], [-6.38, 3.86, 40.05], [-6.87, -5.37, 38.71], [-7.8, 2.06, 38.71], [-6.61, 0.44, 38.68], [-8.3, 3.38, 37.25], [-6.35, 3.9, 37.2], [-5.41, 1.18, 37.2], [-7.83, 2.02, 35.86], [-6.84, -5.32, 35.86], [-5.88, 2.53, 35.81], [-9.04, 1.28, 34.41], [-5.38, 1.22, 34.36], [-6.37, 3.87, 34.38], [-6.82, -5.33, 32.99], [-7.82, 2.03, 32.99], [-6.59, 0.44, 32.94], [-8.25, 3.4, 31.61], [-6.36, 3.65, 31.63], [-5.38, 1.24, 31.55]], "relaxed_positions_A": [[-3.87, -2.25, 6.79], [-5.81, -1.13, 7.85], [-5.81, -1.12, 10.14], [-3.87, -2.24, 11.57], [-3.87, 0.0, 13.0], [-5.81, -3.36, 15.29], [-3.87, -2.24, 16.34], [-3.87, 0.0, 19.66], [-3.87, -2.24, 20.71], [-3.87, -2.24, 22.99], [-5.81, -3.36, 24.43], [-5.89, -1.13, 25.88], [-5.59, -1.32, 28.18], [-6.14, -3.55, 29.13], [-5.81, 1.1, 6.79], [-7.75, 2.22, 7.85], [-7.75, 2.24, 10.14], [-5.81, 1.12, 11.57], [-5.81, 3.36, 13.0], [-7.75, 0.0, 15.29], [-5.81, 1.12, 16.34], [-5.81, 3.36, 19.66], [-5.81, 1.12, 20.71], [-5.81, 1.12, 22.99], [-7.75, 0.0, 24.43], [-7.72, 2.24, 25.82], [-7.95, 1.59, 28.05], [-6.68, 0.27, 29.63], [-1.93, 1.1, 6.79], [-3.87, 2.22, 7.85], [-3.87, 2.24, 10.14], [-1.94, 1.12, 11.57], [-1.94, 3.36, 13.0], [-3.87, 0.0, 15.29], [-1.94, 1.12, 16.34], [-1.94, 3.36, 19.66], [-1.94, 1.12, 20.71], [-1.94, 1.12, 22.99], [-3.87, 0.0, 24.43], [-3.85, 2.28, 25.92], [-4.0, 1.92, 28.26], [-3.52, -0.41, 28.93], [-3.87, 4.46, 6.79], [-5.81, 5.58, 7.85], [-5.81, 5.59, 10.14], [-3.87, 4.47, 11.57], [-3.87, 6.71, 13.0], [-5.81, 3.36, 15.29], [-3.87, 4.47, 16.34], [-3.87, 6.71, 19.66], [-3.87, 4.47, 20.71], [-3.87, 4.47, 22.99], [-5.81, 3.36, 24.43], [-5.76, 5.61, 25.88], [-6.06, 5.46, 28.18], [-5.93, 3.27, 29.09], [-7.74, 4.46, 6.79], [-7.75, -4.49, 7.85], [-7.75, -4.47, 10.14], [-7.75, 4.47, 11.57], [-5.81, -3.36, 13.0], [0.0, 0.0, 15.29], [-7.75, 4.47, 16.34], [-5.81, -3.36, 19.66], [-7.75, 4.47, 20.71], [-7.75, 4.47, 22.99], [0.0, 0.0, 24.43], [-7.79, -4.45, 25.8], [-7.9, -4.77, 28.07], [-1.94, 9.74, 29.05], [-7.74, -2.25, 6.79], [-1.93, 5.58, 7.85], [-1.94, 5.59, 10.14], [-7.75, -2.24, 11.57], [-7.75, 0.0, 13.0], [-1.94, 3.36, 15.29], [-7.75, -2.24, 16.34], [-7.75, 0.0, 19.66], [-7.75, -2.24, 20.71], [-7.75, -2.24, 22.99], [-1.94, 3.36, 24.43], [-1.69, 6.34, 27.57], [-1.39, 5.17, 29.82], [-2.0, 2.86, 29.27], [-1.93, 7.81, 6.79], [-1.93, -1.13, 7.85], [-1.94, -1.12, 10.14], [-1.94, 7.83, 11.57], [0.0, 0.0, 13.0], [-3.87, 6.71, 15.29], [-1.94, 7.83, 16.34], [0.0, 0.0, 19.66], [-1.94, 7.83, 20.71], [-1.94, 7.83, 22.99], [-3.87, 6.71, 24.43], [-1.9, -1.2, 25.76], [-3.49, 8.21, 27.96], [-4.49, 6.63, 29.5], [-3.89, 3.23, 44.25], [-3.04, 0.2, 44.25], [-1.77, -1.22, 44.43], [-3.46, 1.72, 43.01], [-1.51, 2.23, 42.96], [-0.57, -0.47, 42.96], [-2.98, 0.36, 41.57], [-3.95, 3.08, 41.57], [-1.04, 0.88, 41.52], [-4.19, -0.38, 40.12], [-0.54, -0.44, 40.08], [-1.54, 2.2, 40.08], [-3.97, 3.04, 38.74], [-2.96, 0.4, 38.73], [-1.77, -1.22, 38.7], [-3.46, 1.72, 37.27], [-1.51, 2.23, 37.22], [-2.51, 9.59, 37.22], [-2.99, 0.35, 35.88], [-3.94, 3.08, 35.89], [-1.04, 0.87, 35.83], [-4.17, -0.39, 34.44], [-0.58, -0.44, 34.36], [-1.52, 2.21, 34.39], [-3.95, 3.05, 33.04], [-2.98, 0.37, 33.02], [-1.76, -1.22, 32.84], [-3.53, 1.7, 31.64], [-1.62, 2.05, 31.71], [-0.43, -0.31, 31.64], [-2.43, 7.43, 44.25], [-1.59, 4.39, 44.25], [-8.06, -3.73, 44.43], [-2.01, 5.91, 43.01], [-7.81, -0.28, 42.96], [-6.86, -2.98, 42.96], [-1.53, 4.55, 41.57], [-2.49, 7.27, 41.57], [-7.34, -1.64, 41.52], [-2.74, 3.81, 40.12], [-6.84, -2.96, 40.08], [-7.84, -0.32, 40.08], [-2.52, 7.23, 38.74], [-1.5, 4.59, 38.73], [-8.06, -3.74, 38.7], [-2.01, 5.91, 37.27], [-7.81, -0.28, 37.22], [-6.87, -2.99, 37.22], [-1.53, 4.54, 35.89], [-2.49, 7.28, 35.88], [-7.33, -1.64, 35.84], [-2.73, 3.82, 34.45], [-6.88, -2.95, 34.37], [-7.85, -0.32, 34.39], [-2.5, 7.23, 33.01], [-1.54, 4.58, 33.03], [-8.08, -3.72, 32.91], [-2.02, 5.97, 31.49], [-7.84, -0.48, 31.7], [-6.87, -2.79, 31.6], [-5.34, -0.96, 44.25], [-6.43, 6.07, 44.25], [-5.16, 4.66, 44.43], [-4.91, -2.48, 43.01], [-2.97, -1.96, 42.96], [-3.96, 5.4, 42.96], [-6.37, 6.23, 41.57], [-5.4, -1.12, 41.57], [-4.43, 6.75, 41.52], [-5.64, -4.57, 40.12], [-3.93, 5.43, 40.08], [-2.99, -1.99, 40.08], [-5.42, -1.16, 38.74], [-4.41, -3.8, 38.73], [-5.16, 4.65, 38.7], [-4.92, -2.48, 37.27], [-2.96, -1.96, 37.22], [-3.96, 5.39, 37.22], [-6.39, 6.22, 35.88], [-5.38, -1.11, 35.89], [-4.44, 6.75, 35.83], [-5.65, -4.57, 34.42], [-3.95, 5.41, 34.4], [-2.95, -2.02, 34.34], [-5.42, -1.14, 33.06], [-4.43, -3.82, 33.04], [-5.17, 4.64, 32.94], [-4.97, -2.47, 31.69], [-3.1, -2.11, 31.61], [-3.93, 5.64, 31.74], [-6.79, -5.15, 44.25], [-7.88, 1.88, 44.25], [-6.61, 0.46, 44.43], [-8.3, 3.4, 43.01], [-6.36, 3.91, 42.96], [-5.41, 1.21, 42.96], [-7.82, 2.04, 41.57], [-6.85, -5.31, 41.57], [-5.88, 2.56, 41.52], [-9.03, 1.3, 40.12], [-5.39, 1.23, 40.08], [-6.38, 3.88, 40.08], [-6.88, -5.35, 38.74], [-7.8, 2.07, 38.73], [-6.61, 0.46, 38.7], [-8.31, 3.39, 37.27], [-6.35, 3.91, 37.22], [-5.42, 1.2, 37.22], [-7.84, 2.02, 35.9], [-6.84, -5.3, 35.88], [-5.89, 2.55, 35.84], [-9.05, 1.3, 34.43], [-5.37, 1.24, 34.39], [-6.37, 3.87, 34.39], [-6.87, -5.33, 33.01], [-7.81, 2.07, 33.05], [-6.61, 0.47, 32.99], [-8.23, 3.42, 31.64], [-6.36, 3.68, 31.63], [-5.39, 1.29, 31.65]], "largest_force_eV_per_A": 0.071}, "notes_on_the_results": {"warnings": ["The Fermi level has reached r²SCAN's own conduction band, whose carriers hold it back, so the barriers are less sure. The edges are read just behind the relaxed atoms.", "A negative barrier's size isn't reliable, since the edges were corrected after the charge had settled, and the k-mesh misses the band's extremum. It means that there is little or no barrier, and that the other is about the gap.", "The joined cell has rearranged, moving an atom of Se in MgAl₂Se₄ by 1.9 Å, and another search could end elsewhere.", "The crystals have begun to react or mix, and the values include that. These atoms have lost at least half of their shortest bonds to their own crystal, and are bonded to the other: 1 Al of MgAl₂Se₄ (from Se to C)."]}, "run_times": ["structure search with the learned potential PET-MAD and D3 (218 atoms): 236 s on 16 vCPUs (Intel Xeon).", "r²SCAN+rVV10 potentials and edges of a bulk crystal in our DFT code (7 atoms): 10 s on 16 vCPUs (AMD EPYC).", "HSE06 band edges of a bulk crystal in our DFT code (7 atoms): 10 s on 16 vCPUs (AMD EPYC).", "r²SCAN+rVV10 relaxation of a slab in our DFT code, 5 runs (98 to 218 atoms): 78 to 1,996 s each on 16 vCPUs (AMD EPYC, Intel Xeon).", "r²SCAN+rVV10 single point of a slab in our DFT code, 2 runs (218 atoms): 462 to 799 s each on 60 vCPUs (AMD EPYC, Intel Xeon).", "r²SCAN+rVV10 single point of a slab in our DFT code, 3 runs (98 to 120 atoms): 102 to 208 s each on 16 vCPUs (AMD EPYC, Intel Xeon)."]}